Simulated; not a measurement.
{"formula": "K2Ac2Hf3O10", "space_group": "I4/mmm", "property": "orbital make-up of the electronic states", "method": {"name": "r²SCAN, with Löwdin's projections of the states", "program": "our DFT code", "known_error": "In our tests on 61 crystals, our DFT code and VASP agreed within 0.05 eV on a centre and 1 point on a share nine times in ten, but another choice of orbitals often changes a share by 10 to 60% of itself, and typically moves a centre by 0.1 eV, or by 0.3 for an early metal's d and 0.7 for a metal's p."}, "notes": ["Our DFT code projects the states on free atoms' orbitals, made orthogonal by Löwdin's method, and our own script averages over energy, so counts and shares are approximate.", "A shell's centre is the mean energy of the middle 80% of its filled states, over all its element's atoms, and its marks are the means around their 10% and 90% points. Its count includes its share of the bonds, so a formally empty shell has one too.", "What a shell has below the lowest energy that is counted, as in the 2s bands of N, O and F, is left out, so its count can be short.", "Energies are from the valence-band top, and states are counted down to −12 eV, or −17 for K 3p. A shell may have gaps between its marks, so its centre is a mean and needn't be a level. Weight in a distant band can pull a mark far out, and the centre too.", "The shares of the highest filled and the lowest empty state are means over any states that are degenerate with them. Those within 0.3 eV can differ, since a flatter band nearby can outweigh that state.", "The rest of the states lies in shells that aren't named, such as most elements' outer s, or in no orbital, as between the atoms. Most metals' empty p shells aren't projected on, so their neighbours' counts and shares take in part of that weight.", "The d shell of Ac is wide enough to take in part of the neighbours' states, so its weight in the filled states can be too high.", "The f shell of Ac is empty in the free atom, so its count is mixed in from other states, and its weight in the filled states depends much on the projection.", "r²SCAN puts the empty f levels of Ac too low, so their share of the lowest empty states can be too high.", "These states are calculated without spin–orbit coupling, which would split Hf 5d.", "The remaining notes are on the crystal's structure and ground state.", "The gap in r²SCAN is typically 20 to 30% too narrow, by our tests."], "structure": {"cell": {"a": 4.082, "c": 31.276}, "sites": [["K", "4e", 0, 0, 0.2873], ["Ac", "4e", 0, 0, 0.4272], ["Hf", "2a", 0, 0, 0], ["Hf", "4e", 0, 0, 0.1416], ["O", "4c", 0, 0.5, 0], ["O", "4e", 0, 0, 0.0657], ["O", "4e", 0, 0, 0.2023], ["O", "8g", 0, 0.5, 0.1264]], "relaxed_in": "r²SCAN", "starting_structure": "a guess, made by putting other elements into another crystal's structure, and relaxing or resizing it with learned potentials"}, "values": {"filled_shells": {"K 3p": {"electrons_per_atom": 6.0, "centre_eV": -11.56, "lower_mark_eV": -11.7, "upper_mark_eV": -11.5}, "Ac 6d": {"electrons_per_atom": 1.0, "centre_eV": -2.55, "lower_mark_eV": -3.9, "upper_mark_eV": -0.9}, "Ac 5f": {"electrons_per_atom": 0.4, "centre_eV": -2.04, "lower_mark_eV": -3.9, "upper_mark_eV": -0.6}, "Hf 5d": {"electrons_per_atom": 1.8, "centre_eV": -2.68, "lower_mark_eV": -4.0, "upper_mark_eV": -0.7}, "O 2p": {"electrons_per_atom": 4.9, "centre_eV": -1.69, "lower_mark_eV": -3.6, "upper_mark_eV": -0.3}}, "shares_within_0.3_eV_of_the_valence_band_top_percent": {"O 2p": 92, "Hf 5d": 3, "Ac 6d": 1, "Ac 5f": 1, "the rest": 3}, "shares_within_0.3_eV_of_the_conduction_band_bottom_percent": {"Hf 5d": 81, "Ac 6d": 14, "Ac 5f": 3, "O 2p": 2, "the rest": 1}, "shares_of_the_highest_filled_state_percent": {"O 2p": 95, "Hf 5d": 1, "the rest": 4}, "shares_of_the_lowest_empty_state_percent": {"Hf 5d": 83, "Ac 6d": 13, "Ac 5f": 3}}, "ground_state": {"method": "r²SCAN", "program": "our DFT code", "energy_above_hull_meV_per_atom": 0, "magnetic_order": "none"}, "notes_on_the_results": {"notes": ["The highest energy at which K 3p holds most of the states is −11.43 eV, and the next band begins 1.85 eV above that."]}, "run_times": {"this_property": ["Our DFT code, r²SCAN single point with density of states (17 atoms, 6×6×6 k-mesh, 14×14×14 k-mesh for the density of states): 82 s on 16 vCPUs (Intel Xeon)."]}}